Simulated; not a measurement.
{"formula": "MnF5", "space_group": "P2_1", "property": "magnetic ground state among collinear orders", "method": {"name": "r²SCAN+rVV10", "program": "dft", "known_error": "On insulators without a U in our tests, it told rightly whether a magnet has a net moment or is an antiferromagnet in 124 of 135, missed measured ordered moments by 0.4 μB on average, and gave an order to 9 of 22 that really have none. Its competing phases and elements may have used any of our builds. Put on one zero, their energies agreed within 0.13 meV per atom in nine of ten, but about one magnetic run in fifty ended in another state."}, "notes": ["The moments are spins alone, and a site's is that within a sphere whose radius is about 0.4 of its atom's shortest bond.", "A label such as Mn1 counts that element's sites, in the structure's order.", "Without a U, the gap in r²SCAN+rVV10 of a compound with moments on an open d shell can be several times too narrow."], "caution": "Some of these results are doubtful; see the notes after them.", "structure": {"cell": {"a": 5.146, "b": 8.592, "c": 6.709, "beta": 95.31}, "sites": [["Mn", "2a", 0.1656, 0, 0.0557], ["Mn", "2a", 0.2882, 0.4082, 0.587], ["F", "2a", 0.1539, 0.1341, 0.2422], ["F", "2a", 0.1999, 0.8302, 0.929], ["F", "2a", 0.0426, 0.5868, 0.1181], ["F", "2a", 0.1259, 0.4021, 0.8377], ["F", "2a", 0.4399, 0.4098, 0.3739], ["F", "2a", 0.4342, 0.0831, 0.969], ["F", "2a", 0.3811, 0.8869, 0.2598], ["F", "2a", 0.0118, 0.9205, 0.5416], ["F", "2a", 0.2829, 0.2112, 0.6161], ["F", "2a", 0.3226, 0.6019, 0.639]], "relaxed_in": "r²SCAN+rVV10", "starting_structure": "a guess, made by putting other elements into another crystal's structure, and relaxing or resizing it with learned potentials"}, "values": {"magnetic_order": "ferromagnetic", "kind_of_order_is_decided_in_this_method": true, "net_moment_μB_per_formula_unit": 2.0, "magnetisation_T": 0.32, "site_moments_μB": {"Mn1": 1.66, "Mn2": 1.66, "F1": -0.04, "F2": -0.05, "F8": 0.06, "F6": 0.1, "F5": 0.04, "F9": -0.05}, "list_of_orders": [{"order": "parallel spins", "energy_meV_per_magnetic_atom": 0}, {"order": "spins opposed in all of the Mn1–Mn2 pairs at 3.59 Å, none at 3.61 Å and none of the Mn1–Mn1 pairs at 4.66 Å", "energy_meV_per_magnetic_atom": 1.7}, {"order": "spins opposed in none of the Mn1–Mn2 pairs at 3.59 Å, all at 3.61 Å and none of the Mn1–Mn1 pairs at 4.66 Å", "energy_meV_per_magnetic_atom": 2.0}]}, "ground_state": {"method": "r²SCAN+rVV10", "program": "dft", "energy_above_hull_meV_per_atom": 11}, "notes_on_the_results": {"notes": ["By their coarse meshes of k-points, the list's energies can be several meV off.", "The crystal's relaxation moved far from the starting structure.", "This is the lowest state found from 29 collinear starts. The list's distances and energies, per Mn, are from rougher runs with fewer k-points, on the structure relaxed from parallel spins. With the two compared states relaxed and with the full k-points, the best other state lies 1.5 meV per Mn higher. The list leaves out further states, from +3.3 up."]}}